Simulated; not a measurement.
{"material": "Fm-3m KCl(100) on R-3m GeSb₂Te₄(0001)", "family": "junctions of semiconductors and insulators", "design": {"substrate": "GeSb2Te4", "film": "KCl", "fit": 1}, "method": "One abrupt interface between two stoichiometric slabs in vacuum, at 0 K, with the film strained to the substrate. Indices are on the axes of each space group's standard setting. Each crystal was relaxed beforehand in r²SCAN+rVV10 in VASP. The learned potential PET-MAD ranked its faces and endings, and with D3 chose the arrangement, and but for magnetic metals and some other magnets set the film's thinning and inner displacements and each slab's far face, which DFT holds as they are. r²SCAN+rVV10 in our DFT code (PAW, 480 eV, dipole correction) relaxed up to 6 Å on each side of the interface, and the same atoms of each slab alone, for up to three pairs of endings. The values are those of the pair with the highest work of separation less the cost of its two cuts, which is the potential's less what the bare slabs gain in DFT. Band edges are those of the unstrained bulk crystals in HSE06, plus any spin–orbit shift, lined up by the atoms' potentials in each slab's middle, and followed to the interface along any field there. The spin–orbit shifts of GeSb₂Te₄ are HSE06's own, on that build. They're how far the whole zone's edges move, against the mean potential, when the coupling is turned on.", "check_against_measurements": {"summary": "The valence offsets were compared with published measurements on 103 pairs, whatever face was measured, and the conduction offsets on 40, many of them derived from measured gaps. They were 0.91 and 0.93 eV off (root mean square). Half of the valence offsets were within 0.38 eV, but 19 missed by over 1 eV, and the worst by 3.9 eV. Sorted afterwards, those with a face that is said to be made neutral by a partly filled plane, or with a warning of a field, did no better than predicting no change, and those with a gap of over 6 eV were about 1.2 eV off. The work and the dipole are unchecked. About a fifth of the library was added after this comparison: most of its magnets, ordered alloys and semimetals, every crystal of over 24 atoms, and those with Pr, Nd or a noble gas.", "properties": {"valence offset": {"bar": "missed, with a mean error in a change of 0.92 eV, against a bar of 0.35 and 1.76 for predicting no change", "least_change_taken_as_resolved": "0.95 eV"}, "conduction offset": {"bar": "missed, with a mean error in a change of 0.70 eV, against a bar of 0.35 and 1.42 for predicting no change", "least_change_taken_as_resolved": "0.95 eV"}}}, "known_limit": "Our DFT code often warns that a k-mesh, which is shifted off Γ, lacks the crystal's symmetry. For 107 bulk crystals with that warning, the HSE06 gaps were within 0.1 eV of VASP's. Its effect on the slabs is untested.", "warnings": ["GeSb₂Te₄ is a small ordered cell, which stands for a crystal whose mixed atoms are usually disordered. Its gap and band edges may differ from a random one's by a few tenths of an eV.", "Nothing tests how far the two crystals would react in time, or whether this interface could be grown. Other faces, endings or oxygen contents can give very different values."], "caution": "Some of these results are doubtful; see the notes after them.", "substrate": {"formula": "GeSb2Te4", "space_group": "R-3m", "lattice_lengths_A": [4.26, 4.26, 41.25], "face": "(0001)", "cells_in_the_ending": 1, "outer_planes_before_relaxing": "Te, Sb at 1.7 Å", "on_the_relaxed_bare_face": "each element's outermost atom lies at a depth of 0.0 Å for Te, 1.7 Å for Sb and 5.4 Å for Ge", "hse06_gap_eV": 0.12, "r2scan_rvv10_gap_without_spin_orbit_coupling_eV": 0.31, "spin_orbit_coupling_included": true, "bare_ionisation_energy_eV": 4.6, "bare_electron_affinity_eV": 4.48}, "film": {"formula": "KCl", "space_group": "Fm-3m", "lattice_lengths_A": [6.24, 6.24, 6.24], "face": "(100)", "cells_in_the_ending": 1, "outer_planes_before_relaxing": "KCl, KCl at 3.1 Å", "on_the_relaxed_bare_face": "each element's outermost atom lies at a depth of 0.0 Å for Cl and 0.0 Å for K", "note": "The lattice lengths are the unstrained crystal's, and the bare levels the strained film's.", "hse06_gap_eV": 6.59, "r2scan_rvv10_gap_without_spin_orbit_coupling_eV": 5.81, "spin_orbit_coupling_included": false, "bare_ionisation_energy_eV": 7.09, "bare_electron_affinity_eV": 0.5}, "fit": "5 cells of KCl(100) on 6 of GeSb₂Te₄(0001), with [011] along [1-210], in 94.3 Å² and 144 atoms; the film is strained by +0.3% and −3.5% in the plane and +0.6% along its normal", "values": {"valence_offset_eV": -2.8, "conduction_offset_eV": 3.67, "work_of_separation_J_per_m2": 0.19, "shortest_distance_across_A": 3.63, "interface_dipole_eV": -0.3, "alignment": "straddling (type I), with the lower conduction edge in GeSb₂Te₄ and the higher valence edge in GeSb₂Te₄"}, "standard_errors": {}, "definitions": {"valence_offset_eV": "The film's valence edge less the substrate's.", "conduction_offset_eV": "The film's conduction edge less the substrate's.", "work_of_separation_J_per_m2": "The energy to part the interface into two relaxed slabs, with the film still strained.", "shortest_distance_across_A": "The shortest distance between an atom of the substrate and one of the film.", "interface_dipole_eV": "How far joining raises the film's levels against the substrate's, from where a common vacuum level puts them."}, "search": ["the learned potential PET-MAD, with D3's dispersion, relaxed 32 placings, and has a work of separation of 0.23 J/m² for this one", "GeSb₂Te₄ ends, before relaxing and in one cell of its face, in Te, Sb at 1.7 Å", "KCl ends, before relaxing and in one cell of its face, in KCl, KCl at 3.1 Å"], "other_endings": [], "bonding": "shortest distance across 3.63 Å (Cl–Te, the film's atom first); contacts within 1.17 times their covalent radii and 0.7 Å of both atoms' shortest: K–Te 2.1 per nm² at 3.64–3.68 Å", "structure": {"cell_A": [[4.26, 0.0, 0.0], [0.0, 22.135, 0.0], [0.0, 0.0, 57.6]], "symbols": "Te Sb Te Ge Te Sb Te Te Sb Te Ge Te Sb Te Te Sb Te Ge Te Sb Te Te Sb Te Ge Te Sb Te Te Sb Te Ge Te Sb Te Te Sb Te Ge Te Sb Te Te Sb Te Ge Te Sb Te Te Sb Te Ge Te Sb Te Te Sb Te Ge Te Sb Te Te Sb Te Ge Te Sb Te Te Sb Te Ge Te Sb Te Te Sb Te Ge Te Sb Te K Cl K Cl K Cl K Cl K Cl K Cl K Cl K Cl K Cl K Cl K Cl K Cl K Cl K Cl K Cl K Cl K Cl K Cl K Cl K Cl K Cl K Cl K Cl K Cl K Cl K Cl K Cl K Cl K Cl K Cl", "substrate_atoms": 84, "positions_from_the_learned_potential_A": [[0.0, 2.46, 6.97], [2.14, 1.23, 8.67], [0.0, 0.0, 10.68], [-0.0, 2.46, 12.34], [2.13, 1.23, 14.03], [2.13, 3.69, 16.04], [-0.0, 2.46, 17.74], [2.13, 1.23, 20.69], [0.0, 0.0, 22.39], [0.0, 2.46, 24.4], [2.13, 1.23, 26.09], [2.13, 3.68, 27.74], [4.26, 2.44, 29.74], [2.12, 1.2, 31.44], [2.13, 6.15, 6.97], [0.01, 4.92, 8.67], [2.13, 3.69, 10.68], [2.13, 6.15, 12.34], [4.26, 4.92, 14.03], [4.26, 7.38, 16.04], [2.13, 6.15, 17.74], [4.26, 4.92, 20.69], [2.13, 3.69, 22.39], [2.13, 6.15, 24.4], [4.26, 4.92, 26.09], [0.0, 7.38, 27.76], [2.13, 6.14, 29.77], [4.26, 4.9, 31.45], [0.0, 9.84, 6.97], [2.14, 8.61, 8.67], [0.0, 7.38, 10.68], [-0.0, 9.84, 12.34], [2.13, 8.61, 14.03], [2.13, 11.07, 16.04], [-0.0, 9.84, 17.74], [2.13, 8.61, 20.69], [0.0, 7.38, 22.39], [0.0, 9.84, 24.4], [2.13, 8.61, 26.09], [2.13, 11.07, 27.77], [4.26, 9.83, 29.76], [2.13, 8.58, 31.48], [2.13, 13.53, 6.97], [0.01, 12.3, 8.67], [2.13, 11.07, 10.68], [2.13, 13.53, 12.34], [4.26, 12.3, 14.03], [4.26, 14.76, 16.04], [2.13, 13.53, 17.74], [4.26, 12.3, 20.69], [2.13, 11.07, 22.39], [2.13, 13.53, 24.4], [4.26, 12.3, 26.09], [4.26, 14.77, 27.75], [2.13, 13.55, 29.77], [4.25, 12.32, 31.45], [0.0, 17.22, 6.97], [2.14, 15.99, 8.67], [0.0, 14.76, 10.68], [-0.0, 17.22, 12.34], [2.13, 15.99, 14.03], [2.13, 18.45, 16.04], [-0.0, 17.22, 17.74], [2.13, 15.99, 20.69], [0.0, 14.76, 22.39], [0.0, 17.22, 24.4], [2.13, 15.99, 26.09], [2.13, 18.45, 27.72], [4.26, 17.22, 29.73], [2.13, 16.04, 31.44], [2.13, 20.91, 6.97], [0.01, 19.68, 8.67], [2.13, 18.45, 10.68], [2.13, 20.9, 12.34], [4.26, 19.68, 14.03], [4.26, 22.13, 16.04], [2.13, 20.9, 17.74], [4.26, 19.68, 20.69], [2.13, 18.45, 22.39], [2.13, 20.9, 24.4], [4.26, 19.68, 26.09], [0.0, 22.13, 27.72], [2.13, 20.91, 29.75], [4.26, 19.69, 31.45], [2.14, 15.09, 50.6], [0.01, 17.31, 50.63], [0.02, 17.31, 47.5], [2.14, 15.1, 47.5], [2.14, 15.09, 44.36], [0.01, 17.3, 44.36], [0.01, 17.3, 41.23], [2.14, 15.09, 41.23], [2.13, 15.1, 38.11], [0.01, 17.31, 38.08], [0.0, 17.29, 34.89], [2.13, 15.06, 35.06], [2.14, 10.67, 50.6], [0.01, 12.88, 50.63], [0.02, 12.88, 47.5], [2.14, 10.67, 47.5], [2.14, 10.66, 44.36], [0.01, 12.88, 44.36], [0.01, 12.88, 41.23], [2.14, 10.66, 41.23], [2.13, 10.66, 38.08], [0.0, 12.88, 38.14], [0.0, 12.87, 35.04], [2.13, 10.67, 34.98], [2.14, 6.24, 50.6], [0.01, 8.45, 50.63], [0.02, 8.46, 47.5], [2.14, 6.24, 47.5], [2.14, 6.24, 44.36], [0.01, 8.45, 44.36], [0.01, 8.45, 41.23], [2.14, 6.24, 41.23], [2.14, 6.25, 38.08], [0.0, 8.46, 38.08], [0.0, 8.45, 34.9], [2.13, 6.24, 34.99], [2.14, 1.81, 50.6], [0.01, 4.03, 50.63], [0.02, 4.03, 47.5], [2.14, 1.81, 47.5], [2.14, 1.81, 44.36], [0.01, 4.02, 44.36], [0.01, 4.02, 41.23], [2.14, 1.81, 41.23], [2.14, 1.81, 38.12], [0.0, 4.03, 38.13], [0.0, 4.04, 35.02], [2.13, 1.84, 35.07], [2.14, 19.52, 50.6], [0.01, 21.73, 50.63], [0.02, 21.74, 47.5], [2.14, 19.52, 47.5], [2.14, 19.52, 44.36], [0.01, 21.73, 44.36], [0.01, 21.73, 41.23], [2.14, 19.52, 41.23], [2.14, 19.52, 38.05], [0.0, 21.73, 38.08], [0.0, 21.75, 34.89], [2.13, 19.52, 34.94]], "relaxed_positions_A": [[0.0, 2.46, 6.97], [2.14, 1.23, 8.67], [0.0, 0.0, 10.68], [0.0, 2.46, 12.34], [2.13, 1.23, 14.03], [2.13, 3.69, 16.04], [0.0, 2.46, 17.74], [2.13, 1.23, 20.69], [0.0, 0.0, 22.39], [0.0, 2.46, 24.4], [2.13, 1.23, 26.09], [2.13, 3.67, 27.77], [4.26, 2.45, 29.75], [2.13, 1.19, 31.47], [2.13, 6.15, 6.97], [0.01, 4.92, 8.67], [2.13, 3.69, 10.68], [2.13, 6.15, 12.34], [4.26, 4.92, 14.03], [4.26, 7.38, 16.04], [2.13, 6.15, 17.74], [4.26, 4.92, 20.69], [2.13, 3.69, 22.39], [2.13, 6.15, 24.4], [4.26, 4.92, 26.09], [0.0, 7.37, 27.78], [2.13, 6.16, 29.79], [4.26, 4.89, 31.47], [0.0, 9.84, 6.97], [2.14, 8.61, 8.67], [0.0, 7.38, 10.68], [0.0, 9.84, 12.34], [2.13, 8.61, 14.03], [2.13, 11.07, 16.04], [0.0, 9.84, 17.74], [2.13, 8.61, 20.69], [0.0, 7.38, 22.39], [0.0, 9.84, 24.4], [2.13, 8.61, 26.09], [2.13, 11.06, 27.79], [4.26, 9.84, 29.78], [2.13, 8.58, 31.5], [2.13, 13.53, 6.97], [0.01, 12.3, 8.67], [2.13, 11.07, 10.68], [2.13, 13.53, 12.34], [4.26, 12.3, 14.03], [4.26, 14.76, 16.04], [2.13, 13.53, 17.74], [4.26, 12.3, 20.69], [2.13, 11.07, 22.39], [2.13, 13.53, 24.4], [4.26, 12.3, 26.09], [4.26, 14.75, 27.77], [2.13, 13.55, 29.78], [4.26, 12.29, 31.47], [0.0, 17.22, 6.97], [2.14, 15.99, 8.67], [0.0, 14.76, 10.68], [0.0, 17.22, 12.34], [2.13, 15.99, 14.03], [2.13, 18.45, 16.04], [0.0, 17.22, 17.74], [2.13, 15.99, 20.69], [0.0, 14.76, 22.39], [0.0, 17.22, 24.4], [2.13, 15.99, 26.09], [2.13, 18.43, 27.74], [4.26, 17.24, 29.75], [2.13, 16.01, 31.47], [2.13, 20.91, 6.97], [0.01, 19.68, 8.67], [2.13, 18.45, 10.68], [2.13, 20.9, 12.34], [4.26, 19.68, 14.03], [4.26, 22.13, 16.04], [2.13, 20.9, 17.74], [4.26, 19.68, 20.69], [2.13, 18.45, 22.39], [2.13, 20.9, 24.4], [4.26, 19.68, 26.09], [-0.0, 22.12, 27.75], [2.13, 20.91, 29.78], [4.26, 19.68, 31.47], [2.14, 15.09, 50.6], [0.01, 17.31, 50.62], [0.01, 17.31, 47.49], [2.14, 15.1, 47.49], [2.14, 15.09, 44.36], [0.01, 17.31, 44.36], [0.01, 17.31, 41.22], [2.14, 15.09, 41.22], [2.13, 15.1, 38.12], [0.0, 17.31, 38.06], [0.0, 17.29, 34.93], [2.13, 15.07, 35.02], [2.14, 10.67, 50.6], [0.01, 12.88, 50.62], [0.01, 12.88, 47.49], [2.14, 10.67, 47.49], [2.14, 10.67, 44.36], [0.01, 12.88, 44.36], [0.01, 12.88, 41.22], [2.14, 10.67, 41.22], [2.13, 10.66, 38.08], [0.0, 12.88, 38.12], [0.0, 12.87, 35.06], [2.13, 10.67, 34.92], [2.14, 6.24, 50.6], [0.01, 8.45, 50.62], [0.01, 8.46, 47.49], [2.14, 6.24, 47.49], [2.14, 6.24, 44.36], [0.01, 8.45, 44.36], [0.01, 8.45, 41.22], [2.14, 6.24, 41.22], [2.13, 6.25, 38.08], [0.0, 8.46, 38.06], [0.0, 8.45, 34.92], [2.13, 6.24, 34.92], [2.14, 1.81, 50.6], [0.01, 4.03, 50.62], [0.01, 4.03, 47.49], [2.14, 1.82, 47.49], [2.14, 1.81, 44.36], [0.01, 4.03, 44.36], [0.01, 4.03, 41.22], [2.14, 1.81, 41.22], [2.13, 1.81, 38.12], [0.0, 4.03, 38.12], [0.0, 4.04, 35.05], [2.13, 1.83, 35.04], [2.14, 19.52, 50.6], [0.01, 21.73, 50.62], [0.01, 21.74, 47.49], [2.14, 19.52, 47.49], [2.14, 19.52, 44.36], [0.01, 21.73, 44.36], [0.01, 21.73, 41.22], [2.14, 19.52, 41.22], [2.14, 19.52, 38.06], [0.0, 21.73, 38.07], [0.0, 21.75, 34.94], [2.13, 19.52, 34.9]], "largest_force_eV_per_A": 0.034}, "notes_on_the_results": {"warnings": ["Spin–orbit coupling may close or invert GeSb₂Te₄'s gap, so its edges may be out by a few tenths of an eV.", "The comparison with measurements had no search of the whole zone, and took every spin–orbit shift from r²SCAN, so it doesn't test how the edges of GeSb₂Te₄ are found here."]}, "run_times": ["structure search with the learned potential PET-MAD and D3 (144 atoms): 116 s on 16 vCPUs (AMD EPYC).", "r²SCAN+rVV10 potentials and edges of a bulk crystal in our DFT code, 2 runs (2 to 7 atoms): 8 to 18 s each on 16 vCPUs (AMD EPYC, Intel Xeon).", "HSE06 band edges of a bulk crystal in our DFT code, 2 runs (2 to 7 atoms): 7 to 31 s each on 16 vCPUs (AMD EPYC).", "r²SCAN+rVV10 relaxation of a slab in our DFT code, 3 runs (60 to 144 atoms): 40 to 564 s each on 16 vCPUs (AMD EPYC).", "r²SCAN+rVV10 single point of a slab in our DFT code, 3 runs (60 to 144 atoms): 54 to 579 s each on 16 vCPUs (AMD EPYC).", "HSE06 band edges of GeSb₂Te₄, at listed points and over the zone, in our DFT code (7 atoms): 35 s on 16 vCPUs (Intel Xeon).", "HSE06 band edges of GeSb₂Te₄ over the zone, without and with spin–orbit coupling, each started from r²SCAN, in our DFT code (7 atoms): 131 s on 16 vCPUs (Intel Xeon).", "HSE06 band edges of KCl, at listed points and over the zone, in our DFT code (2 atoms): 8 s on 16 vCPUs (AMD EPYC)."]}